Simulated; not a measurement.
{"formula": "Ba3Ni4Ge4", "space_group": "Immm", "property": "Bader charges", "method": {"name": "r²SCAN, with Bader's analysis of the density", "program": "our DFT code", "known_error": "In our tests on over 100 crystals, our DFT code's and VASP's mean charges of an element differed by 0.01 e in the median, and by about 0.3 e at most, in perchlorates, where our DFT code's match a calculation with all the electrons."}, "notes": ["Sites are numbered by element in the order of the structure's list, and are given only where an element's atoms differ by 0.05 e or more.", "A Bader charge is not an oxidation state: in a salt it's usually smaller, and in an alloy it also counts how the atoms share the space.", "Our own script averages the atoms' charges, and gives any maximum of the density on a bond between two like atoms of a non-metal or metalloid to those atoms.", "Electrons between the atoms, as in an electride, count as an atom's unless the density has a maximum there."], "structure": {"cell": {"a": 4.255, "b": 4.624, "c": 24.258}, "sites": [["Ba", "2a", 0, 0, 0], ["Ba", "4j", 0.5, 0, 0.1489], ["Ni", "4i", 0, 0, 0.2482], ["Ni", "4j", 0.5, 0, 0.3968], ["Ge", "4i", 0, 0, 0.4477], ["Ge", "4j", 0.5, 0, 0.2936]], "relaxed_in": "r²SCAN", "starting_structure": "a guess, made by putting other elements into a known structure and scaling its cell"}, "values": {"mean_charges_e": {"Ba": 1.2, "Ni": -0.34, "Ge": -0.56}, "charges_of_unlike_sites_e": {"Ni1": -0.24, "Ni2": -0.44, "Ge1": -0.73, "Ge2": -0.4}, "mean_basin_volumes_Å3": {"Ba": 25.4, "Ni": 17.7, "Ge": 22.9}}, "ground_state": {"method": "r²SCAN", "program": "our DFT code", "energy_above_hull_meV_per_atom": 159, "magnetic_order": "none"}, "run_times": {"this_property": ["Our DFT code, r²SCAN single point with Bader charges (11 atoms, 432 k-points): 16 s on 16 vCPUs (AMD EPYC)."]}}